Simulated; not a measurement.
{"series": "Adsorption of the methylaluminium chlorides on bare wurtzite ZnO(10-10), beyond DFT", "what_changes": "the number of Cl", "about": "These values are gathered from the members' own records, and the series may have further members that aren't given here. A pair of members is compared in the methods that have both. The methods disagree on it if two put it in opposite orders, each by more than any stated margin, and it's otherwise too close to tell if one is within that margin. Signs are counted likewise. A percentage is null where the mean size is within the margin. Agreement between methods doesn't show that they're right.", "quantities": [{"quantity": "adsorption energy, in eV", "methods_and_checks": ["Plane-wave PAW DFT, with one adsorbate in a periodic slab's cell. A learned potential proposed the poses, r²SCAN+rVV10 relaxed the best, and the other functionals took its lowest structure, which they relaxed again on metals and left as it was elsewhere, so another form may be lower in them. Each value is for the lowest structure found in which the adsorbate stays whole, counted from the clean slab and the free adsorbate, and is negative for binding. A member that reacted in every start, or in effect in its lowest structure, is missing. Reactions weren't searched for and no barrier was calculated, so a member with no remark on a lower product may be only metastable too. Members can also differ in their cell, as each one's coverage shows, and unlike surfaces in their slab's thickness and in how fully they're ended. The methods beyond DFT are single points on r²SCAN+rVV10's structures. The RPA takes the whole slab and PBEsol's orbitals, and rSE adds renormalised single excitations. A CCSD(T)-corrected value is RPA+rSE's on the slab, or failing that r²SCAN+rVV10's, plus CCSD(T)'s difference from it on a capped cluster."], "members": [{"member": "AlMe3", "note": "0.7 per nm²; Al bonded to the surface's O at 1.81 Å; counted from the monomer, though its vapour can be largely dimers; the search also met a lower product of a reaction, at -2.85 eV in r²SCAN+rVV10; in r²SCAN+rVV10 its class is unchecked against measurements; in RPA+rSE its class is unchecked against measurements", "RPA+rSE": -2.23, "RPA": -2.16, "r²SCAN+rVV10": -2.49, "rev-vdW-DF2": -2.15, "RPBE-D3": -2.31, "HSE06-D3": -2.57, "ωB97M-V": -2.5}, {"member": "AlMe2Cl", "note": "0.7 per nm²; Al bonded to the surface's O at 1.81 Å; counted from the monomer, though its vapour can be largely dimers; the search also met a lower product of a reaction, at -3.26 eV in r²SCAN+rVV10; in r²SCAN+rVV10 its class is unchecked against measurements; in RPA+rSE its class is unchecked against measurements", "RPA+rSE": -2.69, "RPA": -2.58, "r²SCAN+rVV10": -2.87, "rev-vdW-DF2": -2.48, "RPBE-D3": -2.67, "HSE06-D3": -2.99, "ωB97M-V": -2.92}, {"member": "AlCl3", "note": "0.7 per nm²; Al bonded to the surface's O at 1.87 Å; counted from the monomer, though its vapour can be largely dimers; in r²SCAN+rVV10 its class is unchecked against measurements; in RPA+rSE its class is unchecked against measurements", "RPA+rSE": -3.58, "RPA": -3.31, "r²SCAN+rVV10": -3.75, "rev-vdW-DF2": -3.31, "RPBE-D3": -3.39, "HSE06-D3": -3.89, "ωB97M-V": -3.87}], "agreement": {"margin": 0.05, "all methods": {"on_each_member's_sign": {"agree": 3, "disagree": 0}, "on_each_pair's_order": {"agree": 3, "disagree": 0}}, "RPA against RPA+rSE": {"on_each_member's_sign": {"agree": 3, "disagree": 0}, "on_each_pair's_order": {"agree": 3, "disagree": 0}, "mean_difference": 0.15, "mean_absolute_difference_as_percent_of_the_mean_size": 5.3, "mean_absolute_difference_in_changes_between_members_as_percent_of_their_mean_size": 14.8}, "r²SCAN+rVV10 against RPA+rSE": {"on_each_member's_sign": {"agree": 3, "disagree": 0}, "on_each_pair's_order": {"agree": 3, "disagree": 0}, "mean_difference": -0.203, "mean_absolute_difference_as_percent_of_the_mean_size": 7.2, "mean_absolute_difference_in_changes_between_members_as_percent_of_their_mean_size": 6.7}, "rev-vdW-DF2 against RPA+rSE": {"on_each_member's_sign": {"agree": 3, "disagree": 0}, "on_each_pair's_order": {"agree": 3, "disagree": 0}, "mean_difference": 0.187, "mean_absolute_difference_as_percent_of_the_mean_size": 6.6, "mean_absolute_difference_in_changes_between_members_as_percent_of_their_mean_size": 14.1}, "RPBE-D3 against RPA+rSE": {"on_each_member's_sign": {"agree": 3, "disagree": 0}, "on_each_pair's_order": {"agree": 3, "disagree": 0}, "mean_difference": 0.0433, "mean_absolute_difference_as_percent_of_the_mean_size": 3.4, "mean_absolute_difference_in_changes_between_members_as_percent_of_their_mean_size": 20.0}, "HSE06-D3 against RPA+rSE": {"on_each_member's_sign": {"agree": 3, "disagree": 0}, "on_each_pair's_order": {"agree": 3, "disagree": 0}, "mean_difference": -0.317, "mean_absolute_difference_as_percent_of_the_mean_size": 11.2, "mean_absolute_difference_in_changes_between_members_as_percent_of_their_mean_size": 3.0}, "ωB97M-V against RPA+rSE": {"on_each_member's_sign": {"agree": 3, "disagree": 0}, "on_each_pair's_order": {"agree": 3, "disagree": 0}, "mean_difference": -0.263, "mean_absolute_difference_as_percent_of_the_mean_size": 9.3, "mean_absolute_difference_in_changes_between_members_as_percent_of_their_mean_size": 4.4}}}]}